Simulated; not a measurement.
{"formula": "Ni5AlSe8", "space_group": "F-43m", "property": "plasma frequency and Fermi velocity", "method": {"name": "r²SCAN", "program": "The DFT code and BoltzTraP2 26.3.1", "known_error": "In our tests on 28 metals, its plasma frequencies missed the measured ones by 13% in the median and were mostly too high, most of all in the magnets Fe and FeSn, at 1.7 and 2.6 times the measured."}, "notes": ["BoltzTraP2 interpolated the bands from 195 irreducible k-points. The sums over the Fermi surface are at 300 K, without spin–orbit coupling. The plasma frequency is Drude's, unscreened. All electrons are taken to have one mean free path λ, which isn't calculated. Correlations that make electrons heavier are left out.", "These are the figures of the magnetic order that is given, and can change much with that order.", "The remaining notes are on the crystal's structure and ground state.", "Without a U, r²SCAN can turn an insulating sulfide or selenide with moments into a metal, as r²SCAN did GaV₄S₈ in our tests, though most such metals had no gap in HSE06 either.", "r²SCAN can give a metal moments that are too large, or that the real one lacks, and can choose the wrong order."], "values": {"plasma_frequency_eV": 2.48, "rms_fermi_velocity_1e5_m_per_s": 3.47, "resistivity_times_mean_free_path_1e-16_ohm_m2": 30.5, "spin_polarisation_of_current_percent": 100}, "structure": {"cell": {"a": 10.172}, "sites": [["Al", "4a", 0, 0, 0], ["Ni", "4c", 0.25, 0.25, 0.25], ["Ni", "16e", 0.6227, 0.6227, 0.6227], ["Se", "16e", 0.3833, 0.3833, 0.3833], ["Se", "16e", 0.8644, 0.8644, 0.8644]], "relaxed_in": "r²SCAN", "starting_structure": "a guess, made by putting other elements into a known structure and scaling its cell"}, "ground_state": {"method": "r²SCAN", "program": "dft", "energy_above_hull_meV_per_atom": 41, "magnetic_order": "ferrimagnetic"}, "notes_on_the_results": {"notes": ["The mean plasma frequency is 2.48 eV for the majority spin and 0.01 eV for the minority spin, which add in squares. In these sums the two spins have 0.37 and 0.00 states per eV and atom. With one relaxation time, the current's spin polarisation is 100%, in favour of the majority spin."]}, "run_times": {"this_property": ["r²SCAN single point with band energies, 7 runs (14 atoms, 7×7×7 k-mesh, spin-polarised): from 15 s (bands at 20 k-points) to 6.8 min (bands at 320 k-points) on 16 vCPUs, summing to 12 min.", "BoltzTraP2, band interpolation and Boltzmann transport, 4 runs (14 atoms, 17 bands): from 4 s (20 irreducible k-points) to 5 s (195 irreducible k-points) on 4 vCPUs (AMD EPYC), summing to 18 s.", "Together these used 3.1 vCPU-hours."]}}